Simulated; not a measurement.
{"step": "dmap* → CH3N(CH2)CH2CH(CH3)O* + H*", "abbreviations": {"dmap": "1-dimethylamino-2-propoxide, C5H12NO"}, "face": "δ-Ni₂Si(100)", "method": "r²SCAN+rVV10 single points in two plane-wave PAW programs, our DFT code and VASP 6.6.1 (at 600 eV, mostly on its GW or hard potentials, with real-space projectors and from a rough start in RPBE), on a saddle and the minima on its two sides, as rev-vdW-DF2 made them from a learned potential's path. They share the slab of 72 atoms, the k-mesh and the smearing. Both values are without spin, so that they can be compared. rev-vdW-DF2 found no moment at the saddle, though r²SCAN may have a lower, magnetic state. The minima needn't be the lowest states of the reactants and products, and a star marks what is adsorbed. This tests the programs, and says nothing of the functional's own error.", "bonded": {"before": "O to 1 Ni and 1 Si; N to 1 Ni", "top": "O to 1 Ni and 1 Si; N to 1 Ni; C to 1 Ni; H to 1 Ni", "after": "O to 1 Ni and 1 Si; N to 1 Ni; C to 1 Ni; H to 1 Ni and 1 Si"}, "top_above_the_minimum_before_it_eV": {"our DFT code": 1.085, "VASP": 1.084, "difference": "0.001 eV, 0.1% of their mean size"}, "top_above_the_minimum_after_it_eV": {"our DFT code": 0.275, "VASP": 0.274, "difference": "0.001 eV, 0.4% of their mean size"}, "run_times": ["r²SCAN+rVV10 single point on a slab in our DFT code, with a search for lower electronic states, 3 runs (91 atoms): 127 to 284 s each on 16 vCPUs (AMD EPYC, Intel Xeon)."]}